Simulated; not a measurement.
{"formula": "Hf3Pd12Bi", "space_group": "P4/mmm", "property": "Bader charges", "method": {"name": "r²SCAN, with Bader's analysis of the density", "program": "our DFT code", "known_error": "In our tests on over 100 crystals, our DFT code's and VASP's mean charges of an element differed by 0.01 e in the median, and by about 0.3 e at most, in perchlorates, where our DFT code's match a calculation with all the electrons."}, "notes": ["Sites are numbered by element in the order of the structure's list, and are given only where an element's atoms differ by 0.05 e or more.", "A Bader charge is not an oxidation state: in a salt it's usually smaller, and in an alloy it also counts how the atoms share the space.", "Our own script averages the atoms' charges, and gives any maximum of the density on a bond between two like atoms of a non-metal or metalloid to those atoms.", "Electrons between the atoms, as in an electride, count as an atom's unless the density has a maximum there.", "The values leave out spin–orbit coupling."], "values": {"mean_charges_e": {"Hf": 1.85, "Pd": -0.51, "Bi": 0.54}, "charges_of_unlike_sites_e": {"Pd1": -0.59, "Pd2": -0.28, "Pd3": -0.55, "Pd4": -0.61, "Pd5": -0.42}, "mean_basin_volumes_Å3": {"Hf": 12.4, "Pd": 16.8, "Bi": 19.4}}, "structure": {"cell": {"a": 4.005, "c": 16.118}, "sites": [["Hf", "1a", 0, 0, 0], ["Hf", "2g", 0, 0, 0.2464], ["Pd", "1c", 0.5, 0.5, 0], ["Pd", "1d", 0.5, 0.5, 0.5], ["Pd", "2h", 0.5, 0.5, 0.2443], ["Pd", "4i", 0, 0.5, 0.122], ["Pd", "4i", 0, 0.5, 0.3646], ["Bi", "1b", 0, 0, 0.5]], "relaxed_in": "r²SCAN", "starting_structure": "a guess, made by putting other elements into another crystal's structure, and relaxing or resizing it with learned potentials"}, "ground_state": {"method": "r²SCAN", "program": "our DFT code", "energy_above_hull_meV_per_atom": 7, "magnetic_order": "none"}, "notes_on_the_results": {"notes": ["The remaining notes are on the crystal's structure and ground state.", "Spin–orbit coupling takes the ground state's density of states at the Fermi level from 0.37 to 0.28 per eV per atom."]}, "run_times": {"this_property": ["Our DFT code, r²SCAN single point with Bader charges (16 atoms, 864 k-points): 32 s on 16 vCPUs (Intel Xeon)."]}}